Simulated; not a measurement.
{"subject": "Segregation of N to the Σ5 (310)[001] symmetric tilt boundary of W (bcc)", "series": ["Guests at the Σ5 (310)[001] symmetric tilt boundary of W (bcc), in which the guest changes", "N at the grain boundaries of W (bcc), in which the boundary changes", "N at the Σ5 (310)[001] symmetric tilt boundary of bcc metals, in which the host changes"], "method": "Plane-wave PAW r²SCAN, at a cutoff of 510 eV, with no spin–orbit coupling, zero-point energy or entropy. The periodic cell has 130 sites and one guest for every 0.79 nm² of the boundary, 9.4 Å from its images. Its size is fixed, and its second boundary, whose atoms are held, is 13.3 Å away. The learned potential PET-MAD proposed forms at the boundary from 56 starts. r²SCAN relaxed 7 of those forms, mostly the likeliest to be lowest. The perfect crystal, in a cell of 128 sites, was searched likewise. The starts had the guest both on sites and in holes, and an atom that it replaces goes to the perfect crystal. A guest beside a vacancy wasn't tried, and a large one may lie lower there. Relaxations ran to 0.015 eV/Å, looser than the program's default, on 5 k-points with a Gaussian smearing of 0.25 eV. Each energy is a single point on 26 k-points, at a smearing of 0.15 eV, with a search for lower electronic states, extrapolated to no smearing. In those the program solves a few k-points and interpolates to the rest, which isn't its default, and the search's trials take a coarser mesh. The other cells' meshes are about as dense. The other methods are such single points on r²SCAN's lowest structures, scaled to their own volume of W: PBEsol (480 eV, lengths × 0.9952) and RPBE (480 eV, lengths × 1.0091). Neighbours are an element's atoms up to 1.25 times as far as its nearest. A segregation energy is a form's energy less that of the guest's lowest form in the perfect crystal, so a negative one means that the boundary binds it. Whether the guest would dissolve or precipitate isn't tested.", "known_errors": "In our tests on 14 cases in metals, twice the area moved the lowest segregation energy by 0.04 eV on average (6% of the mean size, and at most 0.20 eV), and the change in the work of separation by 0.05 eV on average (5% of the mean size, and at most 0.39 eV). Harder searches on other potentials found a form over 0.05 eV lower, in the bulk or at the boundary, in none of 40 random cases, and on the faces in 1 of 40.", "lab_check": "This sort missed its lab check, of segregation energies in metals. Differences between guests' enthalpies in one metal were off by 0.43 eV, or 139% of their measured size. The median of three of our higher-energy boundaries stood for a polycrystal. Ours is the lowest site's energy at 0 K, while a measurement is made hot, and averages over many sites.", "clean_boundary": {"method": "r²SCAN", "crystal": "bcc", "sigma": 5, "disorientation_deg": 36.87, "energy_J_m2": 2.387, "excess_volume_A": 0.31, "work_of_separation_J_m2": 5.77, "roomiest_hole_radius_A": 2.23, "roomiest_hole_radius_in_the_bulk_A": 1.77, "repeat_in_coincidence_cells": 1, "found_by": "A search of 2,115 trials on interatomic potentials, ranked by the learned PET-MAD, varied the grains' slide, the boundary's number of atoms and its repeat, at the crystal's composition. r²SCAN relaxed the lowest candidates, and this is the lowest of those that ended soundly, or the simplest that ties with it."}, "in_the_perfect_crystal": [{"form": "interstitial", "r²SCAN": {"nearest_site_of_the_clean_cell_A": 1.58, "guest_to_neighbours_A": {"W": [1.91, 1.91, 2.21, 2.21, 2.21, 2.21]}, "guest_Voronoi_volume_A3": 9.4, "largest_move_of_the_host_A": 0.33, "guest_Bader_charge_e": -1.66}}, {"form": "in place of W", "r²SCAN": {"site_without_the_guest": {"neighbours": "14 W at a mean 2.92 Å", "Voronoi_volume_A3": 15.9}, "guest_off_that_site_A": 1.36, "guest_to_neighbours_A": {"W": [2.04, 2.14, 2.14, 2.14, 2.14]}, "guest_Voronoi_volume_A3": 13.1, "largest_move_of_the_host_A": 0.23, "guest_Bader_charge_e": -1.5, "above_the_lowest_eV": 0.93}}], "at_the_boundary": [{"form": "interstitial, on the plane", "such_places_per_nm2": 6.3, "r²SCAN": {"nearest_site_of_the_clean_cell_A": 1.74, "guest_to_neighbours_A": {"W": [1.98, 1.98, 2.0, 2.16, 2.16]}, "guest_Voronoi_volume_A3": 10.8, "largest_move_of_the_host_A": 0.26, "guest_Bader_charge_e": -1.54, "segregation_energy_eV": -2.39}}, {"form": "interstitial, on the plane", "such_places_per_nm2": 6.3, "r²SCAN": {"nearest_site_of_the_clean_cell_A": 2.13, "guest_to_neighbours_A": {"W": [2.14, 2.15, 2.26, 2.26, 2.27, 2.27]}, "guest_Voronoi_volume_A3": 10.7, "largest_move_of_the_host_A": 0.08, "guest_Bader_charge_e": -1.56, "segregation_energy_eV": -2.29}}, {"form": "interstitial, 0.7 Å from the plane", "such_places_per_nm2": 12.6, "r²SCAN": {"nearest_site_of_the_clean_cell_A": 1.57, "guest_to_neighbours_A": {"W": [1.91, 1.92, 2.12, 2.18, 2.38]}, "guest_Voronoi_volume_A3": 11.8, "largest_move_of_the_host_A": 0.39, "guest_Bader_charge_e": -1.53, "segregation_energy_eV": -1.92}}, {"form": "interstitial, on the plane", "such_places_per_nm2": 6.3, "r²SCAN": {"nearest_site_of_the_clean_cell_A": 1.59, "guest_to_neighbours_A": {"W": [1.95, 1.95, 2.29, 2.3, 2.4, 2.41]}, "guest_Voronoi_volume_A3": 11.4, "largest_move_of_the_host_A": 0.37, "guest_Bader_charge_e": -1.54, "segregation_energy_eV": -1.92}}, {"form": "interstitial, 1.5 Å from the plane", "such_places_per_nm2": 12.6, "r²SCAN": {"nearest_site_of_the_clean_cell_A": 1.63, "guest_to_neighbours_A": {"W": [1.99, 2.01, 2.12, 2.21, 2.23, 2.23]}, "guest_Voronoi_volume_A3": 9.8, "largest_move_of_the_host_A": 0.39, "guest_Bader_charge_e": -1.64, "segregation_energy_eV": -1.46}}], "lowest_form": {"segregation_energy_eV": {"r²SCAN": -2.39, "PBEsol": -2.38, "RPBE": -2.27}, "agreement": "The methods agree on the sign. In r²SCAN, PBEsol and RPBE the boundary binds the guest. They span 0.12 eV, or 5% of the largest."}, "cohesion": {"method": "The cell is parted at the weakest cut that was found for the clean boundary (others may be as weak) by 13 Å of vacuum, with a dipole correction, and relaxed. The change in the work of separation is the guest's energy on the faces less that in its lowest form at the boundary (Rice and Wang's measure), so a positive one strengthens it and a negative one embrittles it. This is ideal brittle parting, with no plasticity, and it matters only as far as the guest gathers there. r²SCAN relaxed 2 of the potential's forms on the faces.", "lab_check": "This sort passed its lab check, of the sign of a guest's effect on cohesion in metals. Most of those measurements are loose, and the size of the change is unchecked.", "with_the_guest_in_its_lowest_form_on_or_just_under_either_face": {"form": "added, 1.0 Å beyond the outermost plane of a face", "r²SCAN": {"guest_to_neighbours_A": {"W": [1.94, 1.94, 2.17]}, "largest_move_of_the_host_A": 0.11, "guest_Bader_charge_e": -1.35, "change_in_work_function_eV": 0.2, "segregation_energy_eV": -3.97}, "change_in_work_of_separation_eV_per_guest": {"r²SCAN": -1.58, "PBEsol": -1.34, "RPBE": -1.6}, "at_this_coverage": {"r²SCAN": {"J_m2": -0.32, "percent_of_the_clean_work": -5.5}}, "agreement": "The methods agree on the sign. In r²SCAN, PBEsol and RPBE it lowers the work of separation of the boundary. They span 0.26 eV, or 16% of the largest."}, "with_the_guest_left_where_that_cut_finds_it": "the same form"}, "structure": {"about": "The lowest form at the boundary, relaxed in r²SCAN, in Å, from the guest outwards. The boundary is normal to z.", "cell": [[7.922, 5.011, 0.0], [-7.922, 5.011, 0.0], [0.0, 0.0, 26.677]], "atoms": "N 0.00 0.00 0.00; W -1.37 -0.32 -1.39; W 1.37 -0.32 1.39; W 0.00 2.00 0.00; W -1.72 -0.35 1.25; W 1.72 -0.35 -1.25; W -0.20 -2.36 2.19; W 0.20 -2.37 -2.20; W -0.23 0.72 3.24; W 0.23 0.71 -3.24; W 3.16 1.71 0.01; W -3.16 1.71 -0.01; W 1.58 -3.29 0.02; W -1.58 -3.29 -0.02; W -1.38 2.69 -2.21; W 1.38 2.69 2.20; W -1.81 2.68 2.16; W 1.81 2.68 -2.16; W 2.96 -2.34 2.17; W -2.96 -2.35 -2.17; W -2.97 0.72 -3.23; W 2.97 0.72 3.22; W -3.37 -2.30 2.13; W 3.37 -2.30 -2.13; W -1.36 -1.33 -4.22; W 1.36 -1.33 4.22; W -4.46 -0.31 -1.26; W 4.46 -0.31 1.27; W -3.39 0.69 3.16; W 3.39 0.69 -3.16; W -1.82 -1.32 4.20; W 1.82 -1.32 -4.20; W -0.28 4.69 1.26; W 0.28 4.69 -1.26; W -5.03 -0.33 1.24; W 5.03 -0.33 -1.24; W 0.24 3.69 -4.20; W -0.24 3.69 4.20; W 1.35 1.70 5.21; W -1.35 1.70 -5.21; W -1.83 1.70 5.19; W 1.83 1.70 -5.19; W -0.24 -3.32 5.19; W 0.24 -3.32 -5.19; W -0.25 -0.31 6.19; W 0.25 -0.31 -6.19; W -4.52 -1.33 -4.20; W 4.52 -1.33 4.20; W -4.98 -1.32 4.20; W 4.98 -1.32 -4.20; W -2.92 -0.31 -6.19; W 2.92 -0.31 6.19; W -6.11 0.70 -3.18; W 6.11 0.70 3.18; W -3.42 -0.30 6.18; W 3.42 -0.31 -6.18; W -4.52 1.70 -5.18; W 4.52 1.70 5.18; W -6.56 0.69 3.19; W 6.56 0.69 -3.19; W -4.99 1.69 5.18; W 4.99 1.69 -5.18; W -1.33 -2.31 -7.20; W 1.33 -2.31 7.20; W -0.26 2.70 7.20; W 0.26 2.70 -7.20; W -1.84 -2.31 7.19; W 1.84 -2.31 -7.19; W -2.91 2.70 -7.20; W 2.92 2.70 7.20; W -1.32 0.70 -8.19; W 1.32 0.70 8.19; W -3.43 2.70 7.19; W 3.43 2.70 -7.19; W -1.85 0.70 8.19; W 1.85 0.70 -8.19; W -6.09 -0.31 -6.18; W 6.09 -0.31 6.18; W -6.59 -0.31 6.18; W 6.59 -0.31 -6.18; W -0.26 -4.31 8.19; W 0.27 -4.31 -8.19; W 0.28 -1.30 -9.18; W -0.27 -1.30 9.18; W -4.49 0.70 -8.19; W 4.49 0.70 8.19; W -5.02 0.70 8.19; W 5.02 0.70 -8.19; W -2.89 -1.30 -9.18; W 2.89 -1.30 9.18; W -3.44 -1.30 9.18; W 3.45 -1.30 -9.18; W 1.31 3.71 9.17; W -1.31 3.71 -9.17; W -1.86 3.71 9.17; W 1.86 3.71 -9.17; W -0.28 1.69 10.18; W 0.29 1.69 -10.18; W -2.88 1.69 -10.19; W 2.89 1.69 10.19; W -1.30 -3.32 -10.18; W 1.30 -3.32 10.18; W -1.87 -3.32 10.18; W 1.87 -3.32 -10.18; W -3.45 1.69 10.18; W 3.46 1.69 -10.18; W -1.30 -0.29 -11.20; W 1.30 -0.29 11.20; W -1.87 -0.29 11.20; W 1.87 -0.29 -11.20; W -4.47 -0.29 -11.20; W 4.47 -0.29 11.20; W 0.29 4.72 -11.20; W -0.28 4.72 11.20; W -5.04 -0.29 11.20; W 5.04 -0.29 -11.20; W -0.37 -2.30 12.11; W 0.38 -2.30 -12.11; W -1.21 2.71 -12.11; W 1.22 2.71 12.11; W -1.95 2.71 12.11; W 1.96 2.71 -12.11; W -2.79 -2.30 -12.11; W 2.80 -2.30 12.11; W -3.54 -2.30 12.11; W 3.54 -2.30 -12.11; W 0.00 0.67 13.34; W -3.17 0.67 13.34; W 3.17 0.67 13.34; W -6.34 0.67 13.34; W 6.34 0.67 13.34"}, "run_times": ["relaxations with the learned potential PET-MAD, which propose the guest's sites, 4 runs (128 to 130 atoms): 81 to 165 s each on 16 vCPUs (AMD EPYC, Intel Xeon).", "r²SCAN relaxation, 12 runs (128 to 131 atoms): 126 to 1,003 s each on 8 vCPUs (AMD EPYC, Intel Xeon).", "r²SCAN single point, with a search for lower electronic states, in the DFT code, 9 runs (128 to 131 atoms): 486 to 3,080 s each on 16 vCPUs (AMD EPYC, Intel Xeon).", "PBEsol stresses of the perfect crystal, for its lattice, in the DFT code (1 atoms): 4 s on 16 vCPUs (AMD EPYC).", "PBEsol single point, with a search for lower electronic states, in the DFT code, 5 runs (129 to 131 atoms): 17 to 38 s each on one H100.", "PBEsol single point, with a search for lower electronic states, in the DFT code (128 atoms): 142 s on 16 vCPUs (Intel Xeon).", "RPBE stresses of the perfect crystal, for its lattice, in the DFT code (1 atoms): 5 s on 16 vCPUs (AMD EPYC).", "RPBE single point, with a search for lower electronic states, in the DFT code, 6 runs (128 to 131 atoms): 15 to 46 s each on one H100.", "r²SCAN relaxation, 4 runs (130 to 131 atoms): 17 to 25 s each on one H100.", "r²SCAN single point, with a search for lower electronic states, in the DFT code, 2 runs (130 to 131 atoms): 73 to 76 s each on one H100."]}